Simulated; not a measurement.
{"material": "Pm-3m YMg(100) on P6₃/mmc LiNbO₂(0001)", "family": "metals on semiconductors and insulators", "design": {"substrate": "LiNbO2", "film": "YMg", "fit": 1}, "method": "One abrupt interface between two stoichiometric slabs in vacuum, at 0 K, with the film strained to the substrate. Indices are on the axes of each space group's standard setting. Each crystal was relaxed beforehand in r²SCAN+rVV10 in VASP. The learned potential PET-MAD ranked its faces and endings, and with D3 chose the arrangement, and but for magnetic metals and some other magnets set the film's thinning and inner displacements and each slab's far face, which DFT holds as they are. r²SCAN+rVV10 in our DFT code (PAW, 480 eV, dipole correction) relaxed up to 6 Å on each side of the interface, and the same atoms of each slab alone, for up to three pairs of endings. The values are those of the pair with the highest work of separation less the cost of its two cuts, which is the potential's less what the bare slabs gain in DFT. Band edges are those of the unstrained bulk crystals in HSE06, plus any spin–orbit shift from r²SCAN in VASP, lined up by the atoms' potentials in each slab's middle, and followed to the interface along any field there.", "check_against_measurements": {"summary": "The barriers were compared with published measurements on 249 pairs, whatever face was measured and with a pair's two barriers related by its measured gap, and were 0.45 eV off for electrons and 0.53 for holes (root mean square), with the largest misses on wide gaps. Their differences between two substrates under one metal beat predicting none, though for electrons only narrowly without the gaps of over 5 eV, but those between two metals on one substrate didn't: they were 0.44 eV off against 0.38, though 70% of those measured at 0.2 eV or more had the right sign. The works were compared with those of 62 pairs, mostly from liquid drops on ceramics or glass and then raised by 28% (the median by which the solid metals' calculated surface energies exceed their liquids' measured surface tensions), and were 0.76 J/m² too high on average, most of all on nitrides, SiC and diamond, and their differences were worse than predicting none (1.04 against 0.54 J/m²). The dipole is unchecked. Where two metals' barriers were calculated to differ by 0.65 eV or more, the measured difference was typically a third of that, so a ranking of metals is the calculation's, and may not hold in real contacts. The 25 electron barriers that were calculated at 0.6 eV or less, with 1.5 eV or more for holes, were 0.5 eV too low on average. About a fifth of the library was added after this comparison: most of its magnets, ordered alloys and semimetals, every crystal of over 24 atoms, and those with Pr, Nd or a noble gas. Eleven electron barriers with those metals, seven of them Cr's, were then 0.77 eV off, or 0.43 without Cr on BN, which was 2.2 eV too low. Three more were stopped unfinished.", "properties": {"electron barrier": {"bar": "missed, with an error in a change of substrate of 0.63 eV, against a bar of 0.40 and 1.31 for predicting no change", "least_change_taken_as_resolved": "0.65 eV"}, "hole barrier": {"bar": "missed, with an error in a change of substrate of 0.80 eV, against a bar of 0.40 and 1.71 for predicting no change", "least_change_taken_as_resolved": "0.8 eV"}}, "failed": {"a barrier's change between two metals on one substrate": "an error of 0.44 eV, against a bar of 0.40 and 0.38 for predicting no change", "work of separation": "an error in a change of 1.04 J/m², against a bar of 0.45 and 0.54 for predicting no change"}}, "known_limit": "Against measurements of liquid metals on crystals with a gap, this method's works of separation did worse than predicting no change. They are those of ideal, clean faces, and can be many times the measured ones, above all on diamond, SiC and nitrides.", "warnings": ["Nothing tests how far the two crystals would react in time, or whether this interface could be grown. Other faces, endings or oxygen contents can give very different values."], "caution": "Some of these results are doubtful; see the notes after them.", "substrate": {"formula": "LiNbO2", "space_group": "P6_3/mmc", "lattice_lengths_A": [2.896, 2.896, 10.366], "face": "(0001)", "cells_in_the_ending": 2, "outer_planes_before_relaxing": "Li, O₂ at 1.3 Å, Nb₂ at 2.6 Å", "on_the_relaxed_bare_face": "each element's outermost atom lies at a depth of 0.0 Å for Li, 0.9 Å for O and 2.2 Å for Nb", "hse06_gap_eV": 2.36, "r2scan_rvv10_gap_without_spin_orbit_coupling_eV": 1.85, "spin_orbit_coupling_included": true, "bare_ionisation_energy_eV": 1.8, "bare_electron_affinity_eV": -0.56}, "film": {"formula": "YMg", "space_group": "Pm-3m", "lattice_lengths_A": [3.802, 3.802, 3.802], "face": "(100)", "cells_in_the_ending": 1, "outer_planes_before_relaxing": "Y, Mg at 1.9 Å", "on_the_relaxed_bare_face": "each element's outermost atom lies at a depth of 0.0 Å for Y and 1.8 Å for Mg", "note": "The lattice lengths are the unstrained crystal's, and the bare levels the strained film's.", "bare_work_function_eV": 3.03}, "fit": "6 cells of YMg(100) on 12 of LiNbO₂(0001), with [01-2] along [2-1-10], in 87.2 Å² and 240 atoms; the film is strained by +3.7% and −3.1% in the plane and +0.1% along its normal", "values": {"electron_barrier_eV": 0.75, "hole_barrier_eV": 1.61, "work_of_separation_J_per_m2": 1.27, "shortest_distance_across_A": 2.32, "interface_dipole_eV": 2.84}, "standard_errors": {"electron_barrier_eV": 0.07, "hole_barrier_eV": 0.07, "interface_dipole_eV": 0.07}, "definitions": {"electron_barrier_eV": "The substrate's conduction edge less the Fermi level.", "hole_barrier_eV": "The Fermi level less the substrate's valence edge.", "work_of_separation_J_per_m2": "The energy to part the interface into two relaxed slabs, with the film still strained.", "shortest_distance_across_A": "The shortest distance between an atom of the substrate and one of the film.", "interface_dipole_eV": "How far joining raises the film's levels against the substrate's, from where a common vacuum level puts them.", "standard_errors": "Rough allowances for tied endings, a field in a slab, charge in r²SCAN's bands or a semimetal's gap on the k-mesh. They aren't statistical, and leave out the method's own error."}, "search": ["the learned potential PET-MAD, with D3's dispersion, relaxed 32 placings of 2 pairs of endings, and has a work of separation of 1.41 J/m² for this one", "LiNbO₂(0001) is made neutral by a partly filled outer plane, and ends, before relaxing and in 2 cells of its face, in Li, O₂ at 1.3 Å, Nb₂ at 2.6 Å", "YMg ends, before relaxing and in one cell of its face, in Y, Mg at 1.9 Å"], "other_endings": ["in the same DFT with YMg ending in Mg, Y at 1.9 Å, which ranks 0.30 J/m² behind: electron barrier 0.98 eV, hole barrier 1.38 eV, dipole +3.16 eV and work of separation 0.96 J/m², with a bare work function of 3.58 eV for YMg and Mg–O nearest across (its joined cell's furthest atom, of Li, moved 2.92 Å; less sure, for a field in a slab, states deep in a bare slab's gap, a rearranged joined cell and the start of a reaction or of mixing)"], "bonding": "shortest distance across 2.32 Å (Y–O, the film's atom first); contacts within 1.17 times their covalent radii and 0.7 Å of both atoms' shortest: Y–O 8.0 per nm² at 2.32–2.45 Å, Mg–Li 3.4 per nm² at 2.65–3.14 Å, Y–Li 12.6 per nm² at 2.98–3.51 Å", "structure": {"cell_A": [[4.344, -7.524, 0.0], [10.137, 2.508, 0.0], [0.0, 0.0, 50.4]], "symbols": "Li O O Nb Nb O O Li Li O O Nb Nb O O Li Li O O Nb Nb O O Li Li O O Nb Nb O O Li Li O O Nb Nb O O Li Li O O Nb Nb O O Li Li O O Nb Nb O O Li Li O O Nb Nb O O Li Li O O Nb Nb O O Li Li O O Nb Nb O O Li Li O O Nb Nb O O Li Li O O Nb Nb O O Li Li O O Nb Nb O O Li Li O O Nb Nb O O Li Li O O Nb Nb O O Li Li O O Nb Nb O O Li Li O O Nb Nb O O Li Li O O Nb Nb O O Li Li O O Nb Nb O O Li Li O O Nb Nb O O Li Li O O Nb Nb O O Li Li O O Nb Nb O O Li Li O O Nb Nb O O Li Li O O Nb Nb O O Li Mg Y Mg Y Mg Y Mg Y Mg Y Mg Y Mg Y Mg Y Mg Y Mg Y Mg Y Mg Y Mg Y Mg Y Mg Y Mg Y Mg Y Mg Y Mg Y Mg Y Mg Y Mg Y Mg Y Mg Y", "substrate_atoms": 192, "positions_from_the_learned_potential_A": [[8.73, -4.99, 7.64], [7.27, -4.16, 8.47], [5.77, -6.7, 8.54], [5.78, -3.35, 9.8], [4.36, -5.85, 9.86], [7.23, -4.19, 11.13], [5.81, -6.68, 11.17], [8.69, -5.02, 12.41], [5.8, -5.01, 12.4], [5.79, -3.34, 13.67], [4.34, -5.85, 13.67], [7.24, -4.18, 15.0], [5.79, -6.69, 15.0], [5.79, -3.34, 16.32], [4.34, -5.85, 16.32], [8.69, -5.02, 17.59], [5.79, -5.02, 17.59], [7.24, -4.18, 18.86], [5.79, -6.69, 18.86], [5.79, -3.34, 20.18], [4.34, -5.85, 20.18], [7.24, -4.18, 21.5], [5.79, -6.69, 21.5], [8.68, -5.01, 22.74], [5.79, -5.01, 22.75], [5.78, -3.34, 24.02], [4.34, -5.85, 24.02], [7.23, -4.18, 25.33], [5.79, -6.69, 25.32], [5.79, -3.3, 26.72], [4.38, -5.86, 26.7], [5.68, -4.85, 27.77], [7.28, -2.49, 7.64], [5.82, -1.66, 8.47], [4.33, -4.19, 8.54], [4.33, -0.84, 9.8], [2.91, -3.34, 9.86], [5.78, -1.68, 11.13], [4.36, -4.17, 11.17], [7.24, -2.51, 12.41], [4.36, -2.5, 12.4], [4.34, -0.84, 13.67], [2.9, -3.34, 13.67], [5.79, -1.67, 15.0], [4.34, -4.18, 15.0], [4.34, -0.84, 16.32], [2.9, -3.34, 16.32], [7.24, -2.51, 17.59], [4.34, -2.51, 17.59], [5.79, -1.67, 18.86], [4.34, -4.18, 18.86], [4.34, -0.84, 20.18], [2.9, -3.34, 20.18], [5.79, -1.67, 21.5], [4.34, -4.18, 21.5], [7.24, -2.51, 22.75], [4.35, -2.51, 22.75], [4.35, -0.84, 24.0], [2.89, -3.35, 24.01], [5.8, -1.66, 25.34], [4.33, -4.18, 25.35], [4.32, -0.85, 26.62], [2.86, -3.33, 26.69], [4.26, -2.5, 27.63], [2.94, -4.99, 7.64], [11.61, -1.66, 8.47], [10.12, -4.19, 8.54], [10.13, -0.84, 9.8], [8.7, -3.34, 9.86], [11.57, -1.68, 11.13], [10.15, -4.17, 11.17], [13.03, -2.51, 12.41], [10.15, -2.5, 12.4], [10.14, -0.84, 13.67], [8.69, -3.34, 13.67], [11.58, -1.67, 15.0], [10.14, -4.18, 15.0], [10.14, -0.84, 16.32], [8.69, -3.34, 16.32], [13.03, -2.51, 17.59], [10.14, -2.51, 17.59], [11.58, -1.67, 18.86], [10.14, -4.18, 18.86], [10.14, -0.84, 20.18], [8.69, -3.34, 20.18], [11.58, -1.67, 21.5], [10.14, -4.18, 21.5], [13.03, -2.51, 22.75], [10.13, -2.51, 22.74], [10.13, -0.83, 24.03], [8.67, -3.35, 24.0], [11.58, -1.68, 25.33], [10.13, -4.19, 25.31], [10.17, -0.87, 26.71], [8.66, -3.4, 26.69], [9.97, -2.58, 27.67], [5.84, 0.02, 7.64], [4.37, 0.85, 8.47], [2.88, -1.68, 8.54], [7.23, -5.86, 9.8], [1.46, -0.83, 9.86], [4.33, 0.83, 11.13], [2.91, -1.66, 11.17], [5.79, -0.01, 12.41], [2.91, 0.01, 12.4], [7.24, -5.85, 13.67], [1.45, -0.84, 13.67], [4.34, 0.84, 15.0], [2.9, -1.67, 15.0], [7.24, -5.85, 16.32], [1.45, -0.84, 16.32], [5.79, 0.0, 17.59], [2.9, -0.0, 17.59], [4.34, 0.84, 18.86], [2.9, -1.67, 18.86], [7.24, -5.85, 20.18], [1.45, -0.84, 20.18], [4.34, 0.84, 21.5], [2.9, -1.67, 21.5], [5.8, 0.0, 22.75], [2.9, 0.01, 22.74], [7.24, -5.85, 24.01], [1.42, -0.84, 24.0], [4.35, 0.83, 25.33], [2.87, -1.67, 25.31], [7.23, -5.86, 26.73], [1.43, -0.82, 26.72], [2.94, -0.19, 27.68], [1.49, -2.49, 7.64], [10.17, 0.85, 8.47], [8.67, -1.68, 8.54], [8.68, 1.67, 9.8], [7.25, -0.83, 9.86], [10.12, 0.83, 11.13], [8.71, -1.66, 11.17], [11.58, -0.01, 12.41], [8.7, 0.01, 12.4], [8.69, 1.67, 13.67], [7.24, -0.84, 13.67], [10.14, 0.84, 15.0], [8.69, -1.67, 15.0], [8.69, 1.67, 16.32], [7.24, -0.84, 16.32], [11.58, -0.0, 17.59], [8.69, 0.0, 17.59], [10.14, 0.84, 18.86], [8.69, -1.67, 18.86], [8.69, 1.67, 20.18], [7.24, -0.84, 20.18], [10.14, 0.84, 21.5], [8.69, -1.67, 21.5], [11.57, -0.0, 22.74], [8.69, 0.0, 22.76], [8.68, 1.67, 24.06], [7.25, -0.82, 24.04], [10.14, 0.84, 25.36], [8.68, -1.69, 25.34], [8.71, 1.72, 26.78], [7.26, -0.87, 26.73], [8.74, -0.02, 27.64], [4.39, -7.5, 7.64], [13.06, -4.16, 8.47], [7.22, 0.82, 8.54], [11.57, -3.35, 9.8], [10.15, -5.85, 9.86], [13.02, -4.19, 11.13], [7.26, 0.84, 11.17], [10.14, 2.5, 12.41], [11.6, -5.01, 12.4], [11.58, -3.34, 13.67], [10.14, -5.85, 13.67], [13.03, -4.18, 15.0], [7.24, 0.84, 15.0], [11.58, -3.34, 16.32], [10.14, -5.85, 16.32], [0.0, 0.0, 17.59], [11.58, -5.02, 17.59], [13.03, -4.18, 18.86], [7.24, 0.84, 18.86], [11.58, -3.34, 20.18], [10.14, -5.85, 20.18], [13.03, -4.18, 21.5], [7.24, 0.84, 21.5], [10.13, 2.5, 22.75], [11.59, -5.02, 22.76], [11.59, -3.35, 24.01], [10.15, -5.87, 24.02], [13.03, -4.16, 25.36], [7.24, 0.84, 25.39], [11.55, -3.34, 26.66], [10.14, -5.81, 26.71], [11.59, -4.89, 27.88], [7.44, -5.43, 42.76], [4.9, -6.05, 40.82], [7.43, -5.42, 38.91], [4.9, -6.05, 37.04], [7.43, -5.42, 35.13], [4.87, -6.04, 33.4], [7.32, -5.57, 31.23], [4.44, -4.08, 30.8], [6.23, 0.01, 42.76], [3.69, -0.62, 40.82], [6.23, 0.01, 38.91], [3.69, -0.62, 37.04], [6.23, 0.01, 35.13], [3.76, -0.67, 33.29], [6.14, 0.73, 30.95], [8.7, -5.22, 28.37], [9.37, -2.08, 42.76], [6.83, -2.71, 40.82], [9.37, -2.08, 38.91], [6.83, -2.71, 37.04], [9.36, -2.08, 35.13], [6.81, -2.55, 32.92], [8.98, 0.13, 30.3], [6.88, -2.1, 28.77], [12.5, -4.17, 42.76], [9.97, -4.8, 40.82], [12.5, -4.17, 38.91], [9.97, -4.8, 37.04], [12.5, -4.17, 35.13], [9.96, -4.81, 33.41], [12.54, -4.26, 31.1], [9.6, -2.89, 30.84], [1.16, -1.25, 42.76], [8.76, 0.63, 40.82], [1.16, -1.24, 38.91], [8.76, 0.64, 37.04], [1.16, -1.24, 35.13], [8.74, 0.62, 33.32], [1.19, -0.92, 31.33], [4.4, -7.42, 28.42], [4.3, -3.34, 42.76], [11.9, -1.46, 40.82], [4.3, -3.33, 38.91], [11.9, -1.45, 37.04], [4.3, -3.33, 35.13], [11.87, -1.38, 32.99], [3.89, -1.01, 30.1], [11.79, -0.74, 28.77]], "relaxed_positions_A": [[8.73, -4.99, 7.64], [7.27, -4.16, 8.47], [5.77, -6.7, 8.54], [5.78, -3.35, 9.8], [4.36, -5.85, 9.86], [7.23, -4.19, 11.13], [5.81, -6.68, 11.17], [8.69, -5.02, 12.41], [5.8, -5.01, 12.4], [5.79, -3.34, 13.67], [4.34, -5.85, 13.67], [7.24, -4.18, 15.0], [5.79, -6.69, 15.0], [5.79, -3.34, 16.32], [4.34, -5.85, 16.32], [8.69, -5.02, 17.59], [5.79, -5.02, 17.59], [7.24, -4.18, 18.86], [5.79, -6.69, 18.86], [5.79, -3.34, 20.18], [4.34, -5.85, 20.18], [7.24, -4.18, 21.5], [5.79, -6.69, 21.5], [8.67, -5.01, 22.78], [5.78, -5.01, 22.77], [5.77, -3.33, 24.06], [4.31, -5.83, 24.04], [7.22, -4.17, 25.39], [5.75, -6.68, 25.36], [5.78, -3.32, 26.77], [4.3, -5.84, 26.67], [5.66, -5.04, 27.82], [7.28, -2.49, 7.64], [5.82, -1.66, 8.47], [4.33, -4.19, 8.54], [4.33, -0.84, 9.8], [2.91, -3.34, 9.86], [5.78, -1.68, 11.13], [4.36, -4.17, 11.17], [7.24, -2.51, 12.41], [4.36, -2.5, 12.4], [4.34, -0.84, 13.67], [2.9, -3.34, 13.67], [5.79, -1.67, 15.0], [4.34, -4.18, 15.0], [4.34, -0.84, 16.32], [2.9, -3.34, 16.32], [7.24, -2.51, 17.59], [4.34, -2.51, 17.59], [5.79, -1.67, 18.86], [4.34, -4.18, 18.86], [4.34, -0.84, 20.18], [2.9, -3.34, 20.18], [5.79, -1.67, 21.5], [4.34, -4.18, 21.5], [7.22, -2.5, 22.77], [4.34, -2.5, 22.76], [4.34, -0.81, 24.04], [2.88, -3.34, 24.03], [5.77, -1.65, 25.38], [4.31, -4.17, 25.38], [4.29, -0.83, 26.66], [2.86, -3.29, 26.7], [4.32, -2.45, 27.8], [2.94, -4.99, 7.64], [11.61, -1.66, 8.47], [10.12, -4.19, 8.54], [10.13, -0.84, 9.8], [8.7, -3.34, 9.86], [11.57, -1.68, 11.13], [10.15, -4.17, 11.17], [13.03, -2.51, 12.41], [10.15, -2.5, 12.4], [10.14, -0.84, 13.67], [8.69, -3.34, 13.67], [11.58, -1.67, 15.0], [10.14, -4.18, 15.0], [10.14, -0.84, 16.32], [8.69, -3.34, 16.32], [13.03, -2.51, 17.59], [10.14, -2.51, 17.59], [11.58, -1.67, 18.86], [10.14, -4.18, 18.86], [10.14, -0.84, 20.18], [8.69, -3.34, 20.18], [11.58, -1.67, 21.5], [10.14, -4.18, 21.5], [13.02, -2.5, 22.76], [10.13, -2.51, 22.77], [10.12, -0.83, 24.04], [8.66, -3.34, 24.06], [11.57, -1.66, 25.36], [10.11, -4.17, 25.4], [10.13, -0.81, 26.72], [8.64, -3.28, 26.72], [10.15, -2.7, 27.81], [5.84, 0.02, 7.64], [4.37, 0.85, 8.47], [2.88, -1.68, 8.54], [7.23, -5.86, 9.8], [1.46, -0.83, 9.86], [4.33, 0.83, 11.13], [2.91, -1.66, 11.17], [5.79, -0.01, 12.41], [2.91, 0.01, 12.4], [7.24, -5.85, 13.67], [1.45, -0.84, 13.67], [4.34, 0.84, 15.0], [2.9, -1.67, 15.0], [7.24, -5.85, 16.32], [1.45, -0.84, 16.32], [5.79, 0.0, 17.59], [2.9, 0.0, 17.59], [4.34, 0.84, 18.86], [2.9, -1.67, 18.86], [7.24, -5.85, 20.18], [1.45, -0.84, 20.18], [4.34, 0.84, 21.5], [2.9, -1.67, 21.5], [5.78, 0.0, 22.77], [2.89, 0.02, 22.76], [7.21, -5.83, 24.06], [1.42, -0.82, 24.03], [4.31, 0.85, 25.39], [2.87, -1.65, 25.33], [7.17, -5.85, 26.67], [1.45, -0.86, 26.7], [2.97, 0.13, 27.76], [1.49, -2.49, 7.64], [10.17, 0.85, 8.47], [8.67, -1.68, 8.54], [8.68, 1.67, 9.8], [7.25, -0.83, 9.86], [10.12, 0.83, 11.13], [8.71, -1.66, 11.17], [11.58, -0.01, 12.41], [8.7, 0.01, 12.4], [8.69, 1.67, 13.67], [7.24, -0.84, 13.67], [10.14, 0.84, 15.0], [8.69, -1.67, 15.0], [8.69, 1.67, 16.32], [7.24, -0.84, 16.32], [11.58, 0.0, 17.59], [8.69, 0.0, 17.59], [10.14, 0.84, 18.86], [8.69, -1.67, 18.86], [8.69, 1.67, 20.18], [7.24, -0.84, 20.18], [10.14, 0.84, 21.5], [8.69, -1.67, 21.5], [11.57, 0.0, 22.75], [8.67, 0.01, 22.76], [8.65, 1.68, 24.04], [7.21, -0.82, 24.06], [10.11, 0.86, 25.35], [8.67, -1.65, 25.36], [8.66, 1.69, 26.62], [7.25, -0.85, 26.72], [8.55, 0.2, 27.74], [4.39, -7.5, 7.64], [13.06, -4.16, 8.47], [7.22, 0.82, 8.54], [11.57, -3.35, 9.8], [10.15, -5.85, 9.86], [13.02, -4.19, 11.13], [7.26, 0.84, 11.17], [10.14, 2.5, 12.41], [11.6, -5.01, 12.4], [11.58, -3.34, 13.67], [10.14, -5.85, 13.67], [13.03, -4.18, 15.0], [7.24, 0.84, 15.0], [11.58, -3.34, 16.32], [10.14, -5.85, 16.32], [0.0, 0.0, 17.59], [11.58, -5.02, 17.59], [13.03, -4.18, 18.86], [7.24, 0.84, 18.86], [11.58, -3.34, 20.18], [10.14, -5.85, 20.18], [13.03, -4.18, 21.5], [7.24, 0.84, 21.5], [10.12, 2.52, 22.76], [11.57, -5.01, 22.77], [11.55, -3.34, 24.05], [10.1, -5.84, 24.08], [13.0, -4.17, 25.36], [7.21, 0.85, 25.39], [11.57, -3.32, 26.69], [10.11, -5.83, 26.74], [12.91, -3.57, 28.11], [7.54, -5.91, 43.14], [5.0, -6.53, 41.2], [7.54, -5.9, 39.28], [5.0, -6.53, 37.41], [7.54, -5.9, 35.51], [5.03, -6.46, 33.53], [7.48, -5.05, 30.96], [4.27, -3.75, 31.06], [6.33, -0.47, 43.14], [3.8, -1.1, 41.2], [6.33, -0.47, 39.28], [3.8, -1.1, 37.41], [6.33, -0.47, 35.51], [3.81, -1.1, 33.62], [6.42, -0.81, 31.43], [10.1, -5.72, 29.06], [9.47, -2.56, 43.14], [6.93, -3.19, 41.2], [9.47, -2.56, 39.28], [6.93, -3.19, 37.41], [9.47, -2.56, 35.51], [6.93, -3.17, 33.59], [8.73, 0.59, 30.35], [7.24, -2.5, 28.54], [12.61, -4.65, 43.14], [10.07, -5.28, 41.2], [12.61, -4.65, 39.28], [10.07, -5.28, 37.41], [12.61, -4.65, 35.51], [10.0, -5.3, 33.37], [12.34, -4.23, 31.37], [9.67, -2.42, 31.12], [1.26, -1.73, 43.14], [8.86, 0.16, 41.2], [1.26, -1.72, 39.28], [8.87, 0.16, 37.41], [1.26, -1.72, 35.51], [8.85, 0.19, 33.63], [1.34, -2.06, 31.81], [5.09, -6.99, 30.22], [4.4, -3.82, 43.14], [12.0, -1.93, 41.2], [4.4, -3.81, 39.28], [12.0, -1.93, 37.41], [4.4, -3.81, 35.51], [12.04, -2.04, 33.73], [3.72, -0.66, 30.3], [11.55, -0.07, 28.45]], "largest_force_eV_per_A": 0.048}, "notes_on_the_results": {"warnings": ["The slab of LiNbO₂ carries a field, by which its levels are put 0.48 eV lower at the interface than in its middle. The values are less sure for that.", "Alone, the slab of LiNbO₂ has states deep in its gap, as a face that isn't fully reconstructed does. Its bare levels, the dipole and the work may therefore be far from a real surface's, and so may the line-up where the crystals hardly bond.", "The joined cell has rearranged, moving an atom of Li in LiNbO₂ by 2.0 Å and an atom of Y in YMg by 3.6 Å, and another search could end elsewhere."]}, "run_times": ["structure search with the learned potential PET-MAD and D3 (240 atoms): 648 s on 16 vCPUs (AMD EPYC).", "r²SCAN+rVV10 potentials and edges of a bulk crystal in our DFT code (8 atoms): 8 s on 16 vCPUs (AMD EPYC).", "HSE06 band edges of a bulk crystal in our DFT code (8 atoms): 5 s on 16 vCPUs (AMD EPYC).", "r²SCAN+rVV10 relaxation of a slab in our DFT code, 5 runs (192 to 240 atoms): 386 to 4,809 s each on 16 vCPUs (AMD EPYC).", "r²SCAN+rVV10 single point of a slab in our DFT code, 2 runs (240 atoms): 1,325 to 2,770 s each on 60 vCPUs (Intel Xeon).", "r²SCAN+rVV10 single point of a slab in our DFT code (192 atoms): 913 s on 16 vCPUs (AMD EPYC).", "r²SCAN+rVV10 relaxation of a slab in our DFT code, 2 runs (48 atoms): 28 to 31 s each on 16 vCPUs (AMD EPYC, Intel Xeon).", "r²SCAN+rVV10 single point of a slab in our DFT code, 2 runs (48 atoms): 17 to 26 s each on 16 vCPUs (AMD EPYC)."]}